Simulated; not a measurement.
{"material": "Fm-3m ThP(100) on I-42d ZnGeAs₂(100)", "family": "metals on semiconductors and insulators", "design": {"substrate": "ZnGeAs2", "film": "ThP", "fit": 1}, "method": "One abrupt interface between two stoichiometric slabs in vacuum, at 0 K, with the film strained to the substrate. Each crystal was relaxed beforehand in r²SCAN+rVV10 in VASP. The learned potential PET-MAD ranked its faces and endings, and with D3 chose the arrangement, and but for a ferromagnet set the film's thinning and inner displacements and each slab's far face, which DFT holds as they are. r²SCAN+rVV10 in our DFT code (PAW, 480 eV, dipole correction) relaxed up to 6 Å on each side of the interface, and the same atoms of each slab alone, for up to three pairs of endings. The values are those of the pair with the highest work of separation less what its two cuts cost in the potential. Band edges are those of the unstrained bulk crystals in HSE06, plus any spin–orbit shift from r²SCAN in VASP, lined up by the atoms' potentials in each slab's middle, and followed to the interface along any field there.", "check_against_measurements": {"summary": "The barriers were compared with published measurements on 249 pairs, whatever face was measured and with a pair's two barriers related by its measured gap, and were 0.45 eV off for electrons and 0.53 for holes (root mean square), with the largest misses on wide gaps. Their differences between two substrates under one metal beat predicting none, though for electrons only narrowly without the gaps of over 5 eV, but those between two metals on one substrate didn't: they were 0.44 eV off against 0.38, though 70% of those measured at 0.2 eV or more had the right sign. The works were compared with those of 62 pairs, mostly from liquid drops on ceramics or glass and then raised by 28% (the median by which the solid metals' calculated surface energies exceed their liquids' measured surface tensions), and were 0.76 J/m² too high on average, most of all on nitrides, SiC and diamond, and their differences were worse than predicting none (1.04 against 0.54 J/m²). The dipole is unchecked. Where two metals' barriers were calculated to differ by 0.65 eV or more, the measured difference was typically a third of that, so a ranking of metals is the calculation's, and may not hold in real contacts. The 25 electron barriers that were calculated at 0.6 eV or less, with 1.5 eV or more for holes, were 0.5 eV too low on average. About a fifth of the library was added after this comparison: most of its magnets, ordered alloys and semimetals, every crystal of over 24 atoms, and those with Pr, Nd or a noble gas. Eleven electron barriers with those metals, seven of them Cr's, were then 0.77 eV off, or 0.43 without Cr on BN, which was 2.2 eV too low. Three more were stopped unfinished.", "properties": {"electron barrier": {"bar": "missed, with an error in a change of substrate of 0.63 eV, against a bar of 0.40 and 1.31 for predicting no change", "least_change_taken_as_resolved": "0.65 eV"}, "hole barrier": {"bar": "missed, with an error in a change of substrate of 0.80 eV, against a bar of 0.40 and 1.71 for predicting no change", "least_change_taken_as_resolved": "0.8 eV"}}, "failed": {"a barrier's change between two metals on one substrate": "an error of 0.44 eV, against a bar of 0.40 and 0.38 for predicting no change", "work of separation": "an error in a change of 1.04 J/m², against a bar of 0.45 and 0.54 for predicting no change"}}, "warnings": ["Nothing tests whether the two crystals would react, or whether this interface could be grown. Other faces, endings or oxygen contents can give very different values."], "caution": "Some of these results are doubtful; see the notes after them.", "substrate": {"formula": "ZnGeAs2", "space_group": "I-42d", "lattice_lengths_A": [5.655, 5.655, 11.166], "face": "(100)", "cells_in_the_ending": 1, "outer_planes_before_relaxing": "ZnGe, As₄ at 1.4 Å, Zn₂Ge₂ at 2.8 Å", "hse06_gap_eV": 1.02, "spin_orbit_coupling_included": true, "bare_ionisation_energy_eV": 4.58, "bare_electron_affinity_eV": 3.55}, "film": {"formula": "ThP", "space_group": "Fm-3m", "lattice_lengths_A": [5.854, 5.854, 5.854], "face": "(100)", "cells_in_the_ending": 1, "outer_planes_before_relaxing": "ThP, ThP at 2.9 Å", "bare_work_function_eV": 2.89}, "fit": "4 cells of ThP(100) on 1 of ZnGeAs₂(100), with [001] along [010], in 63.1 Å² and 96 atoms; the film is strained by −3.4% and −4.6% in the plane and +0.8% along its normal", "values": {"electron_barrier_eV": 0.35, "hole_barrier_eV": 0.67, "work_of_separation_J_per_m2": 1.57, "shortest_distance_across_A": 2.37, "interface_dipole_eV": -1.02}, "standard_errors": {}, "definitions": {"electron_barrier_eV": "The substrate's conduction edge less the Fermi level.", "hole_barrier_eV": "The Fermi level less the substrate's valence edge.", "work_of_separation_J_per_m2": "The energy to part the interface into two relaxed slabs, with the film still strained.", "shortest_distance_across_A": "The shortest distance between an atom of the substrate and one of the film.", "interface_dipole_eV": "How far joining raises the film's levels against the substrate's, from where a common vacuum level puts them."}, "search": ["the learned potential PET-MAD, with D3's dispersion, relaxed 32 placings of 2 pairs of endings, and has a work of separation of 1.47 J/m² for this one", "ZnGeAs₂ ends, before relaxing and in one cell of its face, in ZnGe, As₄ at 1.4 Å, Zn₂Ge₂ at 2.8 Å", "ThP ends, before relaxing and in one cell of its face, in ThP, ThP at 2.9 Å"], "other_endings": ["in the same DFT with ZnGeAs₂ ending in As₂, Zn₂Ge₂ at 1.4 Å, As₄ at 2.8 Å, which ranks 0.49 J/m² behind: electron barrier 0.40 eV, hole barrier 0.62 eV, dipole −1.51 eV and work of separation 1.00 J/m²"], "bonding": "shortest distance across 2.37 Å (P–Zn, the film's atom first); contacts within 1.17 times their covalent radii and 0.7 Å of both atoms' shortest: P–Zn 1.6 per nm² at 2.37 Å, P–Ge 1.6 per nm² at 2.46 Å, Th–Ge 3.2 per nm² at 3.07–3.09 Å, Th–As 12.7 per nm² at 3.11–3.39 Å", "structure": {"cell_A": [[5.655, 0.0, 0.0], [0.0, 11.166, 0.0], [0.0, 0.0, 48.0]], "symbols": "Zn Ge As As As As Zn Zn Ge Ge As As As As Zn Zn Ge Ge As As As As Zn Zn Ge Ge As As As As Zn Zn Ge Ge As As As As Zn Zn Ge Ge As As As As Zn Zn Ge Ge As As As As Zn Zn Ge Ge As As As As Zn Ge Th P Th P Th P Th P Th P Th P Th P Th P Th P Th P Th P Th P Th P Th P Th P Th P", "substrate_atoms": 64, "positions_from_the_learned_potential_A": [[0.01, 0.01, 8.77], [5.21, 6.12, 7.27], [4.84, 4.76, 9.18], [1.71, 1.56, 8.91], [0.98, 6.55, 9.23], [4.01, 9.55, 9.07], [2.91, 5.55, 10.54], [0.16, 2.69, 10.45], [2.76, 0.02, 10.49], [5.58, 8.37, 10.57], [1.4, 9.75, 11.95], [4.2, 6.99, 12.01], [4.24, 1.41, 11.9], [1.44, 4.17, 11.94], [0.0, 0.0, 13.36], [2.83, 8.37, 13.36], [0.0, 5.58, 13.36], [2.83, 2.79, 13.36], [4.24, 4.19, 14.77], [1.42, 1.4, 14.77], [1.41, 6.98, 14.77], [4.24, 9.77, 14.78], [2.83, 5.58, 16.19], [5.66, 2.79, 16.19], [2.83, 0.0, 16.19], [0.0, 8.37, 16.19], [1.41, 9.77, 17.6], [4.24, 6.98, 17.6], [4.24, 1.4, 17.6], [1.41, 4.19, 17.6], [0.0, 0.0, 19.02], [2.83, 8.37, 19.02], [5.66, 5.58, 19.02], [2.83, 2.79, 19.02], [4.24, 4.19, 20.43], [1.42, 1.4, 20.43], [1.41, 6.98, 20.43], [4.24, 9.77, 20.43], [2.83, 5.58, 21.84], [0.0, 2.79, 21.84], [2.83, 0.0, 21.84], [0.0, 8.37, 21.84], [1.41, 9.77, 23.25], [4.24, 6.98, 23.26], [4.24, 1.4, 23.26], [1.41, 4.19, 23.26], [0.01, 0.02, 24.65], [2.8, 8.35, 24.62], [5.65, 5.56, 24.7], [2.84, 2.81, 24.67], [4.22, 4.18, 26.16], [1.42, 1.42, 26.05], [1.42, 6.99, 26.07], [4.21, 9.76, 25.98], [2.77, 5.63, 27.57], [0.05, 2.76, 27.55], [2.83, 11.15, 27.4], [5.58, 8.37, 27.41], [1.21, 9.95, 28.85], [4.54, 6.81, 28.96], [4.38, 1.05, 28.97], [1.29, 4.28, 29.07], [2.82, 8.33, 29.59], [3.28, 3.1, 29.69], [0.04, 11.15, 40.5], [2.87, 11.15, 40.73], [2.87, 11.16, 37.68], [0.04, 11.16, 37.69], [0.04, 11.16, 34.77], [2.87, 11.15, 34.62], [2.89, 11.15, 31.56], [0.06, 11.16, 31.92], [0.04, 5.57, 40.5], [2.87, 5.57, 40.73], [2.87, 5.57, 37.68], [0.04, 5.57, 37.69], [0.03, 5.57, 34.79], [2.86, 5.57, 34.61], [2.85, 5.55, 31.54], [0.02, 5.57, 31.97], [2.87, 2.77, 40.5], [0.04, 2.78, 40.73], [0.04, 2.78, 37.68], [2.87, 2.78, 37.69], [2.88, 2.78, 34.84], [0.05, 2.78, 34.62], [0.07, 2.8, 31.52], [2.86, 2.74, 32.04], [2.87, 8.36, 40.5], [0.04, 8.36, 40.73], [0.04, 8.36, 37.68], [2.87, 8.36, 37.69], [2.85, 8.36, 34.81], [0.02, 8.36, 34.63], [5.65, 8.35, 31.57], [2.82, 8.35, 31.97]], "relaxed_positions_A": [[0.01, 0.01, 8.77], [5.21, 6.12, 7.27], [4.84, 4.76, 9.18], [1.71, 1.56, 8.91], [0.98, 6.55, 9.23], [4.01, 9.55, 9.07], [2.91, 5.55, 10.54], [0.16, 2.69, 10.45], [2.76, 0.02, 10.49], [5.58, 8.37, 10.57], [1.4, 9.75, 11.95], [4.2, 6.99, 12.01], [4.24, 1.41, 11.9], [1.44, 4.17, 11.94], [0.0, 0.0, 13.36], [2.83, 8.37, 13.36], [0.0, 5.58, 13.36], [2.83, 2.79, 13.36], [4.24, 4.19, 14.77], [1.42, 1.4, 14.77], [1.41, 6.98, 14.77], [4.24, 9.77, 14.78], [2.83, 5.58, 16.19], [5.66, 2.79, 16.19], [2.83, 0.0, 16.19], [0.0, 8.37, 16.19], [1.41, 9.77, 17.6], [4.24, 6.98, 17.6], [4.24, 1.4, 17.6], [1.41, 4.19, 17.6], [0.0, 0.0, 19.02], [2.83, 8.37, 19.02], [5.66, 5.58, 19.02], [2.83, 2.79, 19.02], [4.24, 4.19, 20.43], [1.42, 1.4, 20.43], [1.41, 6.98, 20.43], [4.24, 9.77, 20.43], [2.83, 5.58, 21.84], [0.0, 2.79, 21.84], [2.83, 0.0, 21.84], [0.0, 8.37, 21.84], [1.41, 9.77, 23.25], [4.24, 6.98, 23.26], [4.24, 1.4, 23.26], [1.41, 4.19, 23.26], [0.0, 0.01, 24.65], [2.81, 8.35, 24.63], [5.65, 5.57, 24.7], [2.85, 2.82, 24.67], [4.22, 4.19, 26.16], [1.42, 1.42, 26.04], [1.42, 6.99, 26.07], [4.22, 9.76, 26.0], [2.77, 5.66, 27.59], [0.05, 2.75, 27.52], [2.81, 11.14, 27.4], [5.59, 8.37, 27.43], [1.23, 9.93, 28.86], [4.57, 6.8, 28.98], [4.35, 1.08, 28.95], [1.26, 4.29, 29.05], [2.88, 8.37, 29.6], [3.27, 3.14, 29.65], [0.04, 11.14, 40.55], [2.86, 11.14, 40.78], [2.86, 11.15, 37.73], [0.03, 11.15, 37.74], [0.03, 11.15, 34.82], [2.86, 11.15, 34.64], [2.89, 11.13, 31.56], [0.06, 11.17, 31.97], [0.04, 5.56, 40.55], [2.86, 5.56, 40.78], [2.86, 5.57, 37.73], [0.03, 5.57, 37.74], [0.04, 5.57, 34.84], [2.87, 5.56, 34.62], [2.85, 5.55, 31.53], [0.02, 5.58, 32.03], [2.86, 2.77, 40.55], [0.03, 2.77, 40.78], [0.03, 2.77, 37.73], [2.86, 2.77, 37.74], [2.86, 2.77, 34.86], [0.03, 2.78, 34.62], [0.04, 2.82, 31.5], [2.84, 2.73, 32.03], [2.86, 8.35, 40.55], [0.03, 8.35, 40.78], [0.03, 8.36, 37.73], [2.86, 8.36, 37.74], [2.85, 8.36, 34.83], [0.03, 8.36, 34.63], [5.65, 8.36, 31.55], [2.82, 8.34, 31.98]], "largest_force_eV_per_A": 0.073}, "notes_on_the_results": {"known_limit": "An outer plane is only partly filled on ZnGeAs₂(100) (which keeps ZnGe of a plane of Zn₂Ge₂). Such a face's bare levels may be far from a real surface's, and so may the line-up where the crystals hardly bond. Against measurements of liquid metals on crystals with a gap, this method's works of separation did worse than predicting no change. They are those of ideal, clean faces, and can be many times the measured ones, above all on diamond, SiC and nitrides. Where a line on other endings gives only their values, their warnings weren't printed. Such an ending may have a field, charge in its bands, next to no gap or rearranged atoms, as about half of those in a test of junctions did. Our DFT code often warns that a k-mesh, which is shifted off Γ, lacks the crystal's symmetry. For 107 bulk crystals with that warning, the HSE06 gaps were within 0.1 eV of VASP's. Its effect on the slabs is untested. "}, "run_times": ["structure search with the learned potential PET-MAD and D3 (96 atoms): 171 s on 16 vCPUs (AMD EPYC).", "r²SCAN+rVV10 potentials and edges of a bulk crystal in our DFT code (8 atoms): 7 s on 16 vCPUs (Intel Xeon).", "HSE06 band edges of a bulk crystal in our DFT code (8 atoms): 28 s on 16 vCPUs (Intel Xeon).", "r²SCAN+rVV10 relaxation of a slab in our DFT code, 5 runs (32 to 96 atoms): 114 to 427 s each on 16 vCPUs (AMD EPYC, Intel Xeon).", "r²SCAN+rVV10 single point of a slab in our DFT code, 5 runs (32 to 96 atoms): 23 to 252 s each on 16 vCPUs (AMD EPYC)."]}